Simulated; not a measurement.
{"material": "HfO2 with Si on 12.5% of the cation sites, as a (001) film at +2% biaxial strain", "wanted": "its polar phase's reversal", "method": "Plane-wave PAW r²SCAN+rVV10 relaxations, in a cell of 96 sites, from starts that the learned potential PET-MAD proposed.", "no_result": "No stress-free polar phase was found for this composition, so there was no plane from which to strain a film.", "run_times": ["one phase's search with PET-MAD, and its r²SCAN+rVV10 relaxations, 10 runs (96 atoms): 308 to 1,415 s each on 4 vCPUs (AMD EPYC)."]}